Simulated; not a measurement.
{"formula": "CuCoHfS4", "space_group": "Imma", "property": "orbital make-up of the electronic states", "method": {"name": "r²SCAN, with Löwdin's projections of the states", "program": "our DFT code", "known_error": "In our tests on 61 crystals, our DFT code and VASP agreed within 0.05 eV on a centre and 1 point on a share nine times in ten, but another choice of orbitals often changes a share by 10 to 60% of itself, and typically moves a centre by 0.1 eV, or by 0.3 for an early metal's d and 0.7 for a metal's p."}, "notes": ["Our DFT code projects the states on free atoms' orbitals, made orthogonal by Löwdin's method, and our own script averages over energy, so counts and shares are approximate.", "A shell's centre is the mean energy of the middle 80% of its filled states, over all its element's atoms, and its marks are the means around their 10% and 90% points. Its count includes its share of the bonds, so a formally empty shell has one too.", "Energies are from the valence-band top, and states are counted down to −12 eV, or −17 for Hf 5d and S 3p. A shell may have gaps between its marks, so its centre is a mean and needn't be a level. Weight in a distant band can pull a mark far out, and the centre too.", "The shares of the highest filled and the lowest empty state are means over any states that are degenerate with them. Those within 0.3 eV can differ, since a flatter band nearby can outweigh that state.", "The rest of the states lies in shells that aren't named, such as most elements' outer s, or in no orbital, as between the atoms. Most metals' empty p shells aren't projected on, so their neighbours' counts and shares take in part of that weight.", "These states are calculated without spin–orbit coupling, which would split Hf 5d.", "The remaining notes are on the crystal's structure and ground state.", "r²SCAN puts Cu's and Ag's filled d levels too high, so such a compound's gap is typically 0.6 to 1.1 eV too narrow, and can close."], "structure": {"cell": {"a": 7.086, "b": 7.061, "c": 9.896}, "sites": [["Cu", "4e", 0, 0.25, 0.619], ["Co", "4a", 0, 0, 0], ["Hf", "4c", 0.25, 0.25, 0.25], ["S", "8h", 0, -0.0011, 0.2362], ["S", "8i", 0.2192, 0.25, 0.9957]], "relaxed_in": "r²SCAN", "starting_structure": "a guess, made by putting other elements into a known structure and scaling its cell"}, "values": {"filled_shells": {"Cu 3d": {"electrons_per_atom": 9.7, "centre_eV": -2.12, "lower_mark_eV": -4.1, "upper_mark_eV": -0.9}, "Co 3d": {"electrons_per_atom": 7.6, "centre_eV": -2.01, "lower_mark_eV": -4.2, "upper_mark_eV": -0.8}, "Hf 5d": {"electrons_per_atom": 2.6, "centre_eV": null, "lower_mark_eV": null, "upper_mark_eV": -1.4}, "S 3p": {"electrons_per_atom": 4.7, "centre_eV": -3.77, "lower_mark_eV": -5.8, "upper_mark_eV": -1.1}}, "shares_within_0.3_eV_of_the_valence_band_top_percent": {"S 3p": 59, "Cu 3d": 27, "Co 3d": 9, "Hf 5d": 3, "the rest": 3}, "shares_within_0.3_eV_of_the_conduction_band_bottom_percent": {"Co 3d": 55, "S 3p": 23, "Hf 5d": 8, "Cu 3d": 3, "the rest": 10}, "shares_of_the_highest_filled_state_percent": {"S 3p": 70, "Cu 3d": 28, "the rest": 2}, "shares_of_the_lowest_empty_state_percent": {"Co 3d": 59, "S 3p": 19, "Hf 5d": 7, "Cu 3d": 4, "the rest": 11}}, "ground_state": {"method": "r²SCAN", "program": "our DFT code", "energy_above_hull_meV_per_atom": 54, "magnetic_order": "none"}, "notes_on_the_results": {"notes": ["Part of Hf 5d lies far down, among the s bands, which pull its lower mark down to −12.9 eV, and can pull its centre too, which comes out at −4.76 eV, so neither is given as a value."]}, "run_times": {"this_property": ["Our DFT code, r²SCAN single point with density of states (14 atoms, 6×6×6 k-mesh, 11×11×11 k-mesh for the density of states): 37 s on 16 vCPUs (AMD EPYC)."]}}